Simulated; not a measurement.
{"property": "how strain changes a point defect's energies", "host": "rutile GeO2", "formula": "GeO2", "defect": "As on a site of Ge paired with F on a site of O", "symbol": "As_Ge–F_O", "method": "Plane-wave PAW DFT, in a supercell of 144 sites with one k-point away from Γ, Gaussian smearing of 0.01 eV and no symmetry, at 0 K and without vibrations, dispersion or spin–orbit coupling. Each charge starts from its own lowest site, structure and spin, which a search of many sites, rebonded shapes and random moves had found in r²SCAN and HSE06, without strain and with an older build. HSE06 relaxed the atoms to 0.005 eV/Å without strain, and to 0.01 at each strain of the series. DD-r²SCAN and r²SCAN each moved the atoms again, without strain. Each method has its own lattice and elastic constants, and its cutoff's middle is 510 eV in HSE06, 570 eV in DD-r²SCAN and 570 eV in r²SCAN. DD-r²SCAN is a dielectric-dependent global hybrid on r²SCAN, whose 24.9% of exact exchange is the inverse of r²SCAN's optical permittivity. G₀W₀ gives only the slope of the host's gap, on r²SCAN's orbitals and lattice and among 4×4×4 k-points, and warned that its gap or screening isn't converged. Each relaxed cell was searched for lower electronic states. A strained one starts from the unstrained structure and magnetic order, so another form may come lower under strain. Dipoles come from the stress less the perfect supercell's, averaged over the defect's own symmetry. Charged formation energies have Kumagai and Oba's correction, with r²SCAN's static permittivity and its slope in the strain. Their dipoles take the band edge's own slope, in place of the program's estimated offset.", "known_error": "Against measurements, and as a share of their mean size, HSE06 missed the volumes of 12 dopants in Si, Ge, GaAs and diamond by 20% on average, the pressure shifts of 16 levels in Si, Ge, GaAs and InP by 19%, and the traceless dipoles of 6 defects in Si and diamond by 26%, with every clear sign right. Most of those levels' shifts are largely the band's own. No other host was checked, and so no oxide or nitride.", "definitions": "Strain and stress are positive in tension. The conventional cell's a lies along x and its b in the plane of x and y, and tensors are listed as xx, yy, zz, yz, xz and xy. The elastic dipole is minus the formation energy's slope in the strain, with the atoms' chemical potentials fixed. The relaxation volume is that energy's slope in the pressure, where 1 Å³ is 6.24 meV/GPa. It's the crystal's change of volume at a fixed number of sites. An atom's listed neighbours are only its nearest, and may leave out bonds that are over about a tenth longer. A charged defect's values depend on where its electrons go, and have the Fermi level tied to the valence band's top unless they name the conduction band. Where a strain splits either edge, dipoles and slopes take its mean, while the series takes the highest valence state and the lowest conduction one. Under biaxial strain the crystal is a film on the named plane with a free face, and under uniaxial stress a bar along the named direction with free sides, both by linear elasticity. The values hold only for the printed form and its copies under the host's symmetry. Any form on an unlike site or along an unlike bond wasn't strained, though it can lie close in energy and have slopes of the other sign.", "notes": ["At the charge +2: In the search this pair lay above its separated parts at every Fermi level, so it isn't bound, and would last only while they can't move."], "host_crystal": {"space_group": "P4_2/mnm", "a_b_c_Å": {"HSE06": [4.408, 4.408, 2.861], "DD-r²SCAN": [4.369, 4.369, 2.844], "r²SCAN": [4.412, 4.412, 2.87]}, "volume_per_atom_Å3": {"HSE06": 9.27, "DD-r²SCAN": 9.05, "r²SCAN": 9.31}, "bulk_modulus_GPa": {"HSE06": 244, "DD-r²SCAN": 274, "r²SCAN": 241}, "elastic_constants_in_HSE06_GPa": {"C11": 330, "C12": 179, "C13": 183, "C33": 603, "C44": 158, "C66": 261}, "band_gap_eV": {"HSE06": 3.85, "DD-r²SCAN": 5.43, "r²SCAN": 2.5}, "gap_under_pressure_meV_per_GPa": {"HSE06": 52.8, "DD-r²SCAN": 52.1, "r²SCAN": 51.4, "G₀W₀": 64.3}, "dipole_to_add_per_unit_charge_for_the_conduction_band_in_HSE06_eV": [11.6, 11.6, 20.1, 0.0, 0.0, 0.0]}, "states": [{"charge": 2, "net_spin_μB": 0, "structure_in_HSE06": {"point_group_within_0.1_Å": "mm2", "in_words": "One As has 5 O at 1.74 to 1.80 Å and 1 F at 2.08 Å, and lies 0.20 Å from a site of Ge, which in the perfect crystal has 6 neighbours at a mean 1.89 Å. One F has 2 Ge at 2.03 Å, 1 As at 2.08 Å and 1 O at 2.41 Å, and lies on a site of O, which in the perfect crystal has 3 neighbours at a mean 1.88 Å.", "nearest_atoms_Å": ["F -0.73 -0.73 0.00", "As 0.73 0.73 0.00", "O 1.96 1.96 0.00", "O -0.23 1.42 1.35", "O 1.42 -0.23 1.35", "O -0.23 1.42 -1.35", "O 1.42 -0.23 -1.35", "Ge -1.69 -1.69 1.51", "Ge -1.69 -1.69 -1.51", "O -2.44 -2.44 0.00"]}, "Bader_charges_and_volumes_in_HSE06": "As +3.00 e and 5.8 Å³; F -0.77 e and 10.0 Å³; the perfect host's Ge +2.64 e and 5.9 Å³; the perfect host's O -1.32 e and 11.0 Å³", "elastic_dipole_eV": {"HSE06": [4.8, 4.8, 1.0, 0.0, 0.0, 3.5], "DD-r²SCAN": [4.3, 4.3, 1.1, 0.0, 0.0, 3.6], "r²SCAN": [4.7, 4.7, 1.4, 0.0, 0.0, 3.5]}, "relaxation_volume_Å3": {"HSE06": 2.8, "DD-r²SCAN": 2.2, "r²SCAN": 2.8}, "relaxation_volume_with_the_Fermi_level_at_the_conduction_band_Å3": {"HSE06": 19.7, "DD-r²SCAN": 18.9, "r²SCAN": 19.2}, "slopes_of_the_formation_energy": {"meV_per_%_of_biaxial_strain": {"(0 0 1)": {"HSE06": -90, "DD-r²SCAN": -78, "r²SCAN": -85}}, "meV_per_%_of_strain_under_uniaxial_stress": {"[1 0 0]": {"HSE06": -25, "DD-r²SCAN": -21, "r²SCAN": -23}}}}, {"charge": 0, "net_spin_μB": 0, "structure_in_HSE06": {"point_group_within_0.1_Å": "m", "in_words": "One As has 5 O at 1.83 to 2.14 Å, and lies on a site of Ge, which in the perfect crystal has 6 neighbours at a mean 1.89 Å. One F has 2 Ge at 1.89 to 1.94 Å, and lies 0.39 Å from a site of O, which in the perfect crystal has 3 neighbours at a mean 1.89 Å.", "nearest_atoms_Å": ["As 0.47 -0.47 -0.96", "F -0.47 0.47 0.96", "O 1.33 -1.33 -2.33", "Ge 0.59 -0.59 2.12", "O -0.39 0.39 -2.45", "Ge -1.82 1.82 0.62", "O -0.91 -1.95 -0.87", "O 1.95 0.91 -0.87", "O 1.40 -1.40 0.73"]}, "Bader_charges_and_volumes_in_HSE06": "As +2.00 e and 9.8 Å³; F -0.79 e and 9.9 Å³", "elastic_dipole_eV": {"HSE06": [15.7, 15.7, 21.4, -1.5, 1.5, -1.0], "DD-r²SCAN": [16.5, 16.5, 22.3, -1.4, 1.4, -0.8], "r²SCAN": [15.4, 15.4, 21.1, -1.4, 1.4, -0.9]}, "relaxation_volume_Å3": {"HSE06": 10.9, "DD-r²SCAN": 10.2, "r²SCAN": 10.9}, "slopes_of_the_formation_energy": {"meV_per_%_of_biaxial_strain": {"(0 0 1)": {"HSE06": -184, "DD-r²SCAN": -194, "r²SCAN": -180}}, "meV_per_%_of_strain_under_uniaxial_stress": {"[1 0 0]": {"HSE06": -51, "DD-r²SCAN": -51, "r²SCAN": -48}}}}], "levels": [{"transition": "(+2/0)", "notes": ["These charges' lowest forms are different centres, on unlike sites, along unlike axes or with their parts exchanged. So this level and its shifts hold only if the defect can move from one to the other."], "above_the_valence_band_eV": {"HSE06": 2.76, "DD-r²SCAN": 3.57, "r²SCAN": 1.79}, "growth_of_its_distance_from_the_valence_band_meV_per_GPa": {"HSE06": 25, "DD-r²SCAN": 25, "r²SCAN": 25}, "growth_of_its_distance_from_the_conduction_band_meV_per_GPa": {"HSE06": 28, "DD-r²SCAN": 27, "r²SCAN": 26}}], "agreement_of_the_methods": "Each of the defect's volumes and slopes has 3 methods. Of the 9 that aren't close to zero, they agree on every sign, and their range is a median 6% of the largest size. They agree on the order of the charges' volumes.", "series_in_HSE06": {"hydrostatic_pressure": {"volume_change_%": [-1.5, 0.0, 1.5], "pressure_GPa": [3.84, 0.0, -3.49], "band_gap_eV": [4.052, 3.854, 3.665], "charge_+2": {"change_in_formation_energy_meV": [59, 0, -67], "the_same_at_the_conduction_band_meV": [456, 0, -444], "mean_distance_from_As_to_its_5_nearest_O_Å": [1.783, 1.788, 1.792], "mean_distance_from_F_to_its_2_nearest_Ge_Å": [2.03, 2.03, 2.028]}, "charge_0": {"change_in_formation_energy_meV": [250, 0, -246], "mean_distance_from_As_to_its_4_nearest_O_Å": [1.943, 1.952, 1.962], "mean_distance_from_F_to_its_2_nearest_Ge_Å": [1.902, 1.916, 1.93]}, "(+2/0)_between_different_centres_above_the_valence_band_eV": [2.857, 2.762, 2.672]}, "biaxial_strain_on_(0 0 1)": {"strain_%": [-2.0, -1.0, 0.0, 1.0, 2.0], "stress_GPa": [-8.97, -4.23, 0.0, 3.73, 6.98], "volume_change_per_unit_strain": 1.39, "band_gap_eV": [4.126, 3.977, 3.854, 3.756, 3.685], "rise_of_the_valence_top_beyond_its_mean_slope_meV": [-15, -4, 0, -4, -15], "charge_+2": {"change_in_formation_energy_meV": [108, 70, 0, -104, -242], "the_same_at_the_conduction_band_meV": [653, 316, 0, -299, -579], "mean_distance_from_As_to_its_5_nearest_O_Å": [1.788, 1.788, 1.788, 1.787, 1.785], "mean_distance_from_F_to_its_2_nearest_Ge_Å": [2.065, 2.049, 2.03, 2.008, 1.988]}, "charge_0": {"change_in_formation_energy_meV": [387, 189, 0, -178, -344], "mean_distance_from_As_to_its_4_nearest_O_Å": [1.93, 1.941, 1.952, 1.964, 1.976], "mean_distance_from_F_to_its_2_nearest_Ge_Å": [1.886, 1.901, 1.916, 1.931, 1.948]}, "(+2/0)_between_different_centres_above_the_valence_band_eV": [2.901, 2.822, 2.762, 2.724, 2.711]}, "uniaxial_stress_along_[1 0 0]": {"strain_%": [-1.0, 0.0, 1.0], "stress_GPa": [-2.19, 0.0, 2.19], "volume_change_per_unit_strain": 0.38, "band_gap_eV": [3.891, 3.854, 3.829], "rise_of_the_valence_top_beyond_its_mean_slope_meV": [-7, 0, -6], "charge_+2": {"change_in_formation_energy_meV": [8, 0, -39], "the_same_at_the_conduction_band_meV": [83, 0, -88], "mean_distance_from_As_to_its_5_nearest_O_Å": [1.788, 1.788, 1.788], "mean_distance_from_F_to_its_2_nearest_Ge_Å": [2.036, 2.03, 2.024]}, "charge_0": {"change_in_formation_energy_meV": [48, 0, -53], "mean_distance_from_As_to_its_4_nearest_O_Å": [1.95, 1.952, 1.956], "mean_distance_from_F_to_its_2_nearest_Ge_Å": [1.912, 1.916, 1.92]}, "(+2/0)_between_different_centres_above_the_valence_band_eV": [2.782, 2.762, 2.754]}}, "run_times": ["HSE06 relaxation and search for lower states of the perfect supercell, in the DFT code (144 atoms): 21 s on one H200.", "HSE06 relaxation and search for lower states, in the DFT code, 2 runs (144 atoms): 28 to 32 s each on one H100.", "HSE06 relaxations and searches for lower states under strain of the perfect supercell, in the DFT code, 2 runs (144 atoms): 35 to 42 s each on one H200.", "HSE06 relaxations and searches for lower states under strain of the perfect supercell, in the DFT code (144 atoms): 75 s on one H100.", "HSE06 relaxations and searches for lower states under strain, in the DFT code, 2 runs (144 atoms): 158 s each on one H100.", "DD-r²SCAN relaxation and search for lower states of the perfect supercell, in the DFT code (144 atoms): 28 s on one H200.", "DD-r²SCAN relaxation and search for lower states, in the DFT code, 2 runs (144 atoms): 34 to 39 s each on one H100.", "r²SCAN relaxation and search for lower states of the perfect supercell, in the DFT code (144 atoms): 155 s on 8 vCPUs (Intel Xeon).", "r²SCAN relaxation and search for lower states, in the DFT code, 2 runs (144 atoms): 106 to 117 s each on 8 vCPUs (AMD EPYC)."]}